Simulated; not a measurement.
{"series": "Wet etching by H₂O₂ with NH₃, as an oxidant, with 3 further water molecules: Ge–GeH₃, with H or GeH₃ on the centre", "what_changes": "the number of GeH₃ groups on the centre", "about": "These values are gathered from the members' own records, and the series may have further members that aren't given here. A pair of members is compared in the methods that have both. The methods disagree on it if two put it in opposite orders, each by more than any stated margin, and it's otherwise too close to tell if one is within that margin. Signs are counted likewise. A percentage is null where the mean size is within the margin. Agreement between methods doesn't show that they're right.", "quantities": [{"quantity": "the free-energy barrier at 25 °C, in kJ/mol, as the largest rise from the separate reactants, their complex or an intermediate", "methods_and_checks": ["Each cluster is a free molecule, whose name gives the bond that breaks after a dash, or as atoms 1 and 2 of its SMILES, and one step's rate isn't a film's etch rate. The functionals' values are def2-TZVPD single points by PySCF 2.15.1, in SMD water unless another continuum is named, on B3LYP-D4's structures, which a learned potential proposed, and with B3LYP-D4's vibrations. Any CCSD(T) is Psi4 1.11's DLPNO, with MP2's correction to the basis limit and ωB97M-V's solvation. The separate reactants are the cluster alone, and the etchant with its waters, each at 1 mol/L but for water, which is pure. Every method's barrier is along the path whose top is the lowest found by ωB97M-V, though it may start from a minimum beside that path, and every method's highest free energy is on that same path, which needn't be the lowest by the other methods. These calculations missed their check against measurements. ωB97M-V's barriers are 13 kJ/mol (17%) off on average for molecules in water, and order 49 of 53 clearly different pairs rightly, but its differences are about as far off as the measured ones are large. Against films' etch rates it's 27 kJ/mol (30%) off for Si, Ge and their compounds, and 44 (54%) too low for metals' oxides. It orders only 24 of 35 clear pairs of films rightly, and wrongly makes nitride faster than silica in dilute HF, and Ge slower than Si in H₂O₂.", "In our oxidations by peroxides, ωB97M-V is on average 14 kJ/mol (about 12% of the barrier) above CCSD(T) at 100 highest saddles whose O–O is over 1.7 Å, by up to 49, but on average level with it at 292 shorter ones. So a barrier with a long O–O is probably too high, and its choice between two mechanisms with unlike O–O lengths is unreliable.", "The products' complex is the lowest oxidised form that was found, which may lie further steps beyond the last saddle.", "The etchant's parts start together, and the cost of bringing them together from a dilute bath is left out."], "members": [{"member": "GeH₃–GeH₃", "note": "Oxidation in one step. Its zero leaves out the coming together of NH₃ and H₂O₂ from a dilute bath, whose free energy is +3 kJ/mol by ωB97M-V at 1 mol/L, from three waters round each.", "ωB97M-V": 147.1, "PBE0-D3(BJ)": 133.5, "r²SCAN-D4": 103.9, "LC-ωPBE-D3(BJ)": 171.8, "ωB97M-V in C-PCM": 147.0}, {"member": "GeH₂(GeH₃)–GeH₃", "note": "Oxidation in one step. Its zero leaves out the coming together of NH₃ and H₂O₂ from a dilute bath, whose free energy is +3 kJ/mol by ωB97M-V at 1 mol/L, from three waters round each.", "ωB97M-V": 148.1, "PBE0-D3(BJ)": 133.4, "r²SCAN-D4": 103.5, "LC-ωPBE-D3(BJ)": 172.6, "ωB97M-V in C-PCM": 151.3}, {"member": "GeH(GeH₃)₂–GeH₃", "note": "Oxidation in one step. Its zero leaves out the coming together of NH₃ and H₂O₂ from a dilute bath, whose free energy is +3 kJ/mol by ωB97M-V at 1 mol/L, from three waters round each.", "ωB97M-V": 145.4, "PBE0-D3(BJ)": 131.7, "r²SCAN-D4": 102.4, "LC-ωPBE-D3(BJ)": 170.1, "ωB97M-V in C-PCM": 145.1}, {"member": "Ge(GeH₃)₃–GeH₃", "note": "Oxidation in one step. Its zero leaves out the coming together of NH₃ and H₂O₂ from a dilute bath, whose free energy is +3 kJ/mol by ωB97M-V at 1 mol/L, from three waters round each.", "ωB97M-V": 140.1, "PBE0-D3(BJ)": 124.8, "r²SCAN-D4": 91.9, "LC-ωPBE-D3(BJ)": 164.3, "ωB97M-V in C-PCM": 155.6}], "agreement": {"margin": 4.0, "all methods": {"on_each_member's_sign": {"agree": 4, "disagree": 0}, "on_each_pair's_order": {"agree": 0, "disagree": 3, "too_close_to_tell": 3}}, "PBE0-D3(BJ) against ωB97M-V": {"on_each_member's_sign": {"agree": 4, "disagree": 0}, "on_each_pair's_order": {"agree": 3, "disagree": 0, "too_close_to_tell": 3}, "mean_difference": -14.3, "mean_absolute_difference_as_percent_of_the_mean_size": 9.9, "mean_absolute_difference_in_changes_between_members_as_percent_of_their_mean_size": 23.7}, "r²SCAN-D4 against ωB97M-V": {"on_each_member's_sign": {"agree": 4, "disagree": 0}, "on_each_pair's_order": {"agree": 3, "disagree": 0, "too_close_to_tell": 3}, "mean_difference": -44.7, "mean_absolute_difference_as_percent_of_the_mean_size": 30.8, "mean_absolute_difference_in_changes_between_members_as_percent_of_their_mean_size": 66.1}, "LC-ωPBE-D3(BJ) against ωB97M-V": {"on_each_member's_sign": {"agree": 4, "disagree": 0}, "on_each_pair's_order": {"agree": 3, "disagree": 0, "too_close_to_tell": 3}, "mean_difference": 24.5, "mean_absolute_difference_as_percent_of_the_mean_size": 16.9, "mean_absolute_difference_in_changes_between_members_as_percent_of_their_mean_size": 6.6}, "ωB97M-V in C-PCM against ωB97M-V": {"on_each_member's_sign": {"agree": 4, "disagree": 0}, "on_each_pair's_order": {"agree": 0, "disagree": 3, "too_close_to_tell": 3}, "mean_difference": 4.58, "mean_absolute_difference_as_percent_of_the_mean_size": 3.3, "mean_absolute_difference_in_changes_between_members_as_percent_of_their_mean_size": 197.3}}}, {"quantity": "the path's highest free energy above the separate reactants at 25 °C, in kJ/mol", "methods_and_checks": ["Each cluster is a free molecule, whose name gives the bond that breaks after a dash, or as atoms 1 and 2 of its SMILES, and one step's rate isn't a film's etch rate. The functionals' values are def2-TZVPD single points by PySCF 2.15.1, in SMD water unless another continuum is named, on B3LYP-D4's structures, which a learned potential proposed, and with B3LYP-D4's vibrations. Any CCSD(T) is Psi4 1.11's DLPNO, with MP2's correction to the basis limit and ωB97M-V's solvation. The separate reactants are the cluster alone, and the etchant with its waters, each at 1 mol/L but for water, which is pure. Every method's barrier is along the path whose top is the lowest found by ωB97M-V, though it may start from a minimum beside that path, and every method's highest free energy is on that same path, which needn't be the lowest by the other methods. These calculations missed their check against measurements. ωB97M-V's barriers are 13 kJ/mol (17%) off on average for molecules in water, and order 49 of 53 clearly different pairs rightly, but its differences are about as far off as the measured ones are large. Against films' etch rates it's 27 kJ/mol (30%) off for Si, Ge and their compounds, and 44 (54%) too low for metals' oxides. It orders only 24 of 35 clear pairs of films rightly, and wrongly makes nitride faster than silica in dilute HF, and Ge slower than Si in H₂O₂.", "In our oxidations by peroxides, ωB97M-V is on average 14 kJ/mol (about 12% of the barrier) above CCSD(T) at 100 highest saddles whose O–O is over 1.7 Å, by up to 49, but on average level with it at 292 shorter ones. So a barrier with a long O–O is probably too high, and its choice between two mechanisms with unlike O–O lengths is unreliable.", "The products' complex is the lowest oxidised form that was found, which may lie further steps beyond the last saddle.", "The etchant's parts start together, and the cost of bringing them together from a dilute bath is left out."], "members": [{"member": "GeH₃–GeH₃", "ωB97M-V": 147.1, "PBE0-D3(BJ)": 133.5, "r²SCAN-D4": 103.9, "LC-ωPBE-D3(BJ)": 171.8, "ωB97M-V in C-PCM": 147.0}, {"member": "GeH₂(GeH₃)–GeH₃", "ωB97M-V": 148.1, "PBE0-D3(BJ)": 133.4, "r²SCAN-D4": 103.5, "LC-ωPBE-D3(BJ)": 172.6, "ωB97M-V in C-PCM": 151.3}, {"member": "GeH(GeH₃)₂–GeH₃", "ωB97M-V": 145.4, "PBE0-D3(BJ)": 131.7, "r²SCAN-D4": 102.4, "LC-ωPBE-D3(BJ)": 170.1, "ωB97M-V in C-PCM": 145.1}, {"member": "Ge(GeH₃)₃–GeH₃", "ωB97M-V": 140.1, "PBE0-D3(BJ)": 124.8, "r²SCAN-D4": 91.9, "LC-ωPBE-D3(BJ)": 164.3, "ωB97M-V in C-PCM": 155.6}], "agreement": {"margin": 4.0, "all methods": {"on_each_member's_sign": {"agree": 4, "disagree": 0}, "on_each_pair's_order": {"agree": 0, "disagree": 3, "too_close_to_tell": 3}}, "PBE0-D3(BJ) against ωB97M-V": {"on_each_member's_sign": {"agree": 4, "disagree": 0}, "on_each_pair's_order": {"agree": 3, "disagree": 0, "too_close_to_tell": 3}, "mean_difference": -14.3, "mean_absolute_difference_as_percent_of_the_mean_size": 9.9, "mean_absolute_difference_in_changes_between_members_as_percent_of_their_mean_size": 23.7}, "r²SCAN-D4 against ωB97M-V": {"on_each_member's_sign": {"agree": 4, "disagree": 0}, "on_each_pair's_order": {"agree": 3, "disagree": 0, "too_close_to_tell": 3}, "mean_difference": -44.7, "mean_absolute_difference_as_percent_of_the_mean_size": 30.8, "mean_absolute_difference_in_changes_between_members_as_percent_of_their_mean_size": 66.1}, "LC-ωPBE-D3(BJ) against ωB97M-V": {"on_each_member's_sign": {"agree": 4, "disagree": 0}, "on_each_pair's_order": {"agree": 3, "disagree": 0, "too_close_to_tell": 3}, "mean_difference": 24.5, "mean_absolute_difference_as_percent_of_the_mean_size": 16.9, "mean_absolute_difference_in_changes_between_members_as_percent_of_their_mean_size": 6.6}, "ωB97M-V in C-PCM against ωB97M-V": {"on_each_member's_sign": {"agree": 4, "disagree": 0}, "on_each_pair's_order": {"agree": 0, "disagree": 3, "too_close_to_tell": 3}, "mean_difference": 4.58, "mean_absolute_difference_as_percent_of_the_mean_size": 3.3, "mean_absolute_difference_in_changes_between_members_as_percent_of_their_mean_size": 197.3}}}]}